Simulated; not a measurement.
{"formula": "Ca2Ti7O16", "space_group": "R-3", "property": "Bader charges", "method": {"name": "r²SCAN, with Bader's analysis of the density", "program": "our DFT code", "known_error": "In our tests on over 100 crystals, our DFT code's and VASP's mean charges of an element differed by 0.01 e in the median, and by about 0.3 e at most, in perchlorates, where our DFT code's match a calculation with all the electrons."}, "notes": ["Sites are numbered by element in the order of the structure's list, and are given only where an element's atoms differ by 0.05 e or more.", "A Bader charge is not an oxidation state: in a salt it's usually smaller, and in an alloy it also counts how the atoms share the space.", "Our own script averages the atoms' charges, and gives any maximum of the density on a bond between two like atoms of a non-metal or metalloid to those atoms.", "The remaining notes are on the crystal's structure and ground state.", "The gap in r²SCAN is typically 20 to 30% too narrow, by our tests."], "values": {"mean_charges_e": {"Ca": 1.6, "Ti": 2.35, "O": -1.23}, "charges_of_unlike_sites_e": {"O1": -1.21, "O2": -1.2, "O3": -1.26, "O4": -1.21}, "mean_basin_volumes_Å3": {"Ca": 11.3, "Ti": 6.9, "O": 11.8}}, "structure": {"cell": {"a": 6.033, "c": 24.752}, "sites": [["Ca", "6c", 0, 0, 0.3327], ["Ti", "3a", 0, 0, 0], ["Ti", "18f", 0.0006, 0.3767, 0.1157], ["O", "6c", 0, 0, 0.2341], ["O", "6c", 0, 0, 0.428], ["O", "18f", 0.0087, 0.7285, 0.9573], ["O", "18f", 0.0186, 0.7327, 0.1367]], "relaxed_in": "r²SCAN", "starting_structure": "a guess, made by putting other elements into another crystal's structure, and relaxing or resizing it with learned potentials"}, "ground_state": {"method": "r²SCAN", "program": "our DFT code", "energy_above_hull_meV_per_atom": 43, "magnetic_order": "none"}, "run_times": {"this_property": ["Our DFT code, r²SCAN single point with Bader charges (25 atoms, 196 k-points): 8 s on 16 vCPUs (AMD EPYC)."]}}